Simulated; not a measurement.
{"material": "amorphous Sb₂₂Si₁₃Ge₁₂Se₃₂.₉S₂₀.₁", "family": "chalcogenide glasses", "design": {"Ge": 12, "As": 0, "Sb": 22, "Si": 13, "Ga": 0, "chalcogens": {"Se": 62, "S": 38}}, "nominal_atomic_percent": {"Sb": 22, "Si": 13, "Ge": 12, "Se": 32.86, "S": 20.14}, "method": "One small cell of this glass, which a learned potential quenched from the melt. r²SCAN-D3 in the DFT code relaxed the atoms without spin, in a cell whose volume the potential had set, and HSE06 was run on the result. A gap lies between a cell's highest filled and lowest empty levels at Γ. The gap without tail states leaves about four orbitals per hundred atoms out of each band. The formation energy is from the elements' crystals, with no correction. The quench is many orders of magnitude faster than any real melt's, and the glass has no hydrogen or pores, so a deposited film may be denser or lighter. This composition may crystallise or unmix when it is really melted. In tests r²SCAN-D3 lowered the potential's resting cells by 20 to 75 meV/atom, so the potential's structures are approximate.", "check_against_measurements": "None of these values has been checked against measurements.", "atoms_in_the_cell": {"Ge": 9, "S": 17, "Sb": 18, "Se": 27, "Si": 11}, "shows_crystalline_order": false, "formation_energy_ev_per_atom": -0.269, "r2scan_gap_ev": 0.533, "r2scan_gap_without_tail_states_ev": 1.747, "hse06_gap_ev": 0.741, "hse06_gap_without_tail_states_ev": 2.139, "relaxation": {"converged": true, "steps": 18, "energy_change_ev": -3.993, "largest_force_left_ev_per_angstrom": 0.04}, "structure_from_the_learned_potential": {"cubic_cell_side_angstrom": 13.465, "positions_angstrom": {"Ge": [[0.293, 2.476, 1.079], [3.917, 10.085, 5.745], [7.809, 8.177, 3.291], [11.424, 5.463, 4.002], [10.417, 0.031, 5.028], [3.189, 9.905, 8.173], [9.298, 8.413, 9.774], [3.275, 11.757, 11.574], [2.871, 0.058, 7.668]], "S": [[6.083, 10.63, 5.529], [11.672, 7.886, 4.152], [9.929, 1.537, 11.696], [0.968, 6.946, 7.423], [7.712, 10.128, 9.21], [8.216, 0.084, 8.916], [9.318, 3.422, 9.162], [13.369, 11.336, 7.436], [7.791, 6.611, 9.395], [8.441, 6.005, 3.147], [5.929, 3.37, 10.036], [2.744, 9.039, 11.995], [8.374, 2.482, 1.661], [0.307, 4.697, 0.985], [11.637, 4.676, 11.447], [2.916, 2.016, 10.108], [5.971, 6.892, 5.883]], "Sb": [[9.092, 9.933, 1.697], [13.258, 12.735, 13.242], [1.673, 7.486, 0.331], [11.874, 9.54, 2.183], [3.422, 7.965, 4.119], [0.662, 9.809, 9.234], [5.437, 7.93, 2.009], [6.435, 10.022, 12.11], [2.159, 12.735, 1.479], [0.712, 11.965, 3.896], [4.306, 3.165, 11.847], [7.607, 8.709, 5.929], [7.406, 4.972, 5.128], [12.916, 1.029, 4.6], [11.464, 5.37, 0.359], [4.935, 3.75, 4.13], [12.371, 8.09, 13.161], [10.787, 8.322, 6.49]], "Se": [[5.283, 6.519, 12.24], [11.731, 0.963, 8.385], [10.031, 11.597, 6.493], [5.238, 4.371, 1.641], [11.886, 1.687, 2.302], [10.968, 11.359, 10.208], [3.797, 4.684, 7.509], [0.304, 1.621, 12.357], [8.958, 1.954, 5.378], [8.176, 4.639, 12.557], [5.58, 1.209, 13.052], [8.582, 8.35, 12.399], [4.556, 8.089, 8.93], [2.294, 1.784, 2.161], [3.022, 12.3, 5.176], [10.956, 5.613, 6.605], [1.842, 9.137, 2.375], [2.084, 5.729, 10.754], [5.64, 10.358, 1.179], [7.955, 12.12, 12.182], [9.094, 12.694, 3.165], [0.906, 11.966, 10.887], [0.375, 4.882, 4.505], [5.742, 1.165, 3.432], [4.924, 1.315, 7.136], [0.274, 3.688, 8.127], [4.249, 11.838, 9.169]], "Si": [[7.456, 6.522, 11.448], [9.797, 3.651, 11.235], [4.35, 2.805, 8.731], [11.528, 12.156, 8.112], [6.247, 2.34, 1.444], [8.082, 1.264, 3.393], [13.251, 5.324, 6.621], [3.646, 7.444, 10.882], [8.704, 11.791, 10.064], [9.782, 1.379, 9.565], [1.833, 5.305, 8.51]]}}, "structure_relaxed_by_dft": {"cubic_cell_side_angstrom": 13.465, "positions_angstrom": {"Ge": [[0.265, 2.285, 1.174], [3.951, 10.274, 5.643], [7.646, 8.048, 2.822], [11.455, 5.878, 3.941], [10.424, 13.388, 5.045], [3.3, 10.045, 8.252], [8.929, 8.142, 9.135], [4.258, 12.534, 11.405], [2.778, 0.231, 7.77]], "S": [[6.086, 11.121, 5.504], [11.841, 8.172, 4.268], [9.932, 1.428, 11.686], [0.893, 7.082, 7.486], [7.587, 10.031, 8.887], [8.259, 13.394, 8.878], [9.494, 3.254, 9.03], [0.061, 11.194, 7.754], [7.562, 6.299, 9.071], [8.306, 6.029, 3.57], [5.994, 3.249, 9.93], [2.85, 8.908, 12.274], [8.348, 2.425, 1.85], [0.234, 4.512, 1.012], [11.627, 4.617, 11.379], [2.851, 2.246, 10.047], [5.993, 7.649, 6.076]], "Sb": [[9.013, 9.251, 1.003], [0.125, 12.461, 13.193], [1.86, 7.286, 0.572], [11.69, 9.354, 2.135], [3.598, 7.771, 4.189], [0.99, 9.98, 9.739], [5.181, 8.052, 1.814], [5.716, 10.264, 12.194], [2.211, 12.587, 1.82], [0.692, 11.796, 4.19], [4.409, 3.254, 11.827], [7.683, 9.264, 5.321], [6.761, 5.385, 5.371], [12.878, 0.929, 4.575], [11.431, 5.231, 0.325], [4.237, 4.729, 3.992], [12.537, 7.865, 13.283], [10.515, 8.303, 6.983]], "Se": [[5.461, 6.415, 12.165], [11.837, 0.748, 8.544], [10.235, 11.496, 6.501], [5.28, 4.463, 1.626], [11.897, 1.189, 2.195], [10.825, 11.04, 10.211], [3.831, 5.005, 7.637], [0.179, 1.454, 12.45], [8.933, 1.757, 5.458], [8.119, 4.398, 12.35], [5.567, 1.285, 13.156], [9.118, 7.942, 11.624], [4.635, 8.239, 9.138], [2.268, 1.687, 2.268], [2.959, 12.572, 5.323], [10.9, 5.698, 6.543], [1.656, 8.848, 2.556], [2.008, 5.878, 10.823], [5.479, 10.611, 1.331], [7.815, 11.896, 12.098], [9.147, 12.518, 3.202], [1.69, 12.154, 11.047], [0.317, 4.956, 4.542], [5.763, 0.955, 3.382], [4.666, 1.601, 6.919], [0.294, 3.847, 8.227], [4.477, 12.079, 8.943]], "Si": [[7.568, 6.311, 11.176], [9.847, 3.501, 11.127], [4.32, 2.956, 8.666], [11.62, 11.967, 8.27], [6.193, 2.361, 1.618], [8.042, 1.055, 3.463], [13.235, 5.426, 6.645], [3.724, 7.436, 10.998], [8.57, 11.56, 9.996], [9.814, 1.211, 9.56], [1.838, 5.482, 8.574]]}}, "run_times": ["a learned potential's quench at 0.5 K/ps in LAMMPS, 4 melts to a run, 4 runs (399 to 401 atoms): 5,772 to 7,921 s each on 4 vCPUs (AMD EPYC).", "a learned potential's quench of 6 small cells in LAMMPS (80 atoms): 246 s on 4 vCPUs (AMD EPYC).", "r²SCAN-D3 relaxation, 6 runs (80 to 83 atoms): 152 to 400 s each on 16 vCPUs (Intel Xeon).", "r²SCAN-D3 single point, 6 runs (80 to 83 atoms): 10 to 37 s each on 16 vCPUs (Intel Xeon).", "HSE06 single point, 6 runs (80 to 83 atoms): 38 to 71 s each on 16 vCPUs (Intel Xeon)."]}